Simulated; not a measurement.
{"title": "Al dissolved in ordered Ti₂CN", "series": ["Al in conducting nitrides, between the sites", "Al in conducting nitrides, on a metal's site", "Al in conducting nitrides, on a non-metal's site", "Guests in ordered Ti₂CN, between the sites", "Guests in ordered Ti₂CN, on the C site", "Guests in ordered Ti₂CN, on the N site", "Guests in ordered Ti₂CN, on the Ti site"], "method": "Plane-wave PAW DFT in our DFT code, in a neutral periodic cell of the ideal crystal, of fixed size, at 0 K, with no zero-point energy or spin–orbit coupling. The learned potential PET-OMat-S 1.0 proposed starting structures, and gives none of the values. r²SCAN relaxed them with quicker settings: a 2×2×2 k-mesh, a smearing of 0.2 eV, coarser grids, larger cores for a host's late metals, and plane waves that fade out around 390 eV. r²SCAN's energies are single points at those structures, on a 6×6×6 mesh (interpolated from a coarser one) with that cutoff at 510 eV and a search for lower electronic and magnetic states, and are extrapolated from a smearing of 0.1 eV to none. PBEsol, RPBE and optB86b-vdW gave single points on the coarse mesh, with spin only where r²SCAN has moments and with those structures stretched to each one's own lattice, and take r²SCAN's correction for the mesh.", "definitions": "A solution energy is that of putting one guest atom in the crystal, and is positive where that costs energy. The guest comes from face-centred cubic Al. A removed host atom joins its own pure element (hexagonal close-packed Ti; diamond; N₂ gas), so energies for different sites aren't for one equilibrium. A relaxation volume is by how much the defect would swell the crystal at a fixed shape (which the bulk modulus also assumes), from the cell's pressure. The strain energy is roughly what that swelling would take off the solution energy, and hasn't been taken off.", "known_errors": "These solution energies haven't been checked against measurements. In tests, a final mesh 1.6 times as dense moved 9 solution energies by 0.03 eV on average (0.9% of their size, and 0.06 eV at most). Cells of twice the size moved 15 solution energies by 0.05 eV on average (1.4% of their size, and 0.19 eV at most). VASP in our DFT code's place moved 9 solution energies by 0.01 eV on average (0.3% of their size, and 0.03 eV at most).", "host": {"name": "ordered Ti₂CN", "structure": "rock salt with C and N in the γ-LiFeO₂ order, as a model of the random alloy", "space_group": "I4_1/amd (141)", "r²SCAN lattice constants, Å": [4.272, 4.272, 8.582], "r²SCAN bulk modulus, GPa": 280, "supercell": "128 sites, at least 12.08 Å from their images", "formation energy, eV per atom": {"r²SCAN": -1.54, "PBEsol": -1.47, "RPBE": -1.24, "optB86b-vdW": -1.49}, "r²SCAN mean Bader charges, e": {"Ti": 1.83, "C": -1.9, "N": -1.76}}, "sites": {"on the Ti site": {"solution energy, eV": {"against pure Ti": {"r²SCAN": 2.25, "PBEsol": 2.33, "RPBE": 2.16, "optB86b-vdW": 2.24}}, "agreement": "r²SCAN, PBEsol, RPBE and optB86b-vdW put it from 2.16 to 2.33 eV, a spread of 8% of r²SCAN's value.", "in r²SCAN": {"guest's nearest atoms' distances, Å": {"N": [2.09, 2.1, 2.11], "C": [2.11, 2.11, 2.14]}, "guest's Bader charge, e": 2.51, "guest's Bader volume, Å³": 3.5, "guest's moment, μB": 0.0, "relaxation volume, Å³": -1.5, "those distances in the perfect crystal, Å": {"C": [2.12, 2.14, 2.14], "N": [2.14, 2.14, 2.17]}, "guest's distance from the site, Å": 0.03, "largest move of a host atom, Å": 0.05, "strain energy of the fixed cell, eV": 0.0, "atoms around the guest (x y z from it, Å)": "N 0.00 0.00 -2.09; N 2.10 0.00 0.00; N -2.11 0.00 0.00; C 0.00 2.11 0.00; C 0.00 -2.11 0.00; C 0.00 0.00 2.14; Ti 0.00 2.13 2.11; Ti 0.00 -2.13 2.11; Ti 0.00 -2.14 -2.12; Ti 0.00 2.14 -2.12; Ti 2.13 -2.13 -0.02; Ti 2.13 2.14 -0.02; Ti -2.14 -2.13 -0.02; Ti -2.14 2.13 -0.02; Ti 2.13 0.00 -2.16; Ti -2.14 0.00 -2.16; Ti 2.13 0.00 2.17; Ti -2.13 0.00 2.17"}}, "on the C site": {"solution energy, eV": {"against pure C": {"r²SCAN": 6.74, "PBEsol": 6.02, "RPBE": 5.99, "optB86b-vdW": 6.06}}, "agreement": "r²SCAN, PBEsol, RPBE and optB86b-vdW put it from 5.99 to 6.74 eV, a spread of 11% of r²SCAN's value.", "in r²SCAN": {"guest's nearest atoms' distances, Å": {"Ti": [2.33, 2.33, 2.33, 2.33, 2.35, 2.35]}, "guest's Bader charge, e": -0.04, "guest's Bader volume, Å³": 12.9, "guest's moment, μB": 0.0, "relaxation volume, Å³": 11.8, "those distances in the perfect crystal, Å": {"Ti": [2.12, 2.12, 2.14, 2.14, 2.14, 2.14]}, "guest's distance from the site, Å": 0.0, "largest move of a host atom, Å": 0.23, "strain energy of the fixed cell, eV": 0.1, "atoms around the guest (x y z from it, Å)": "Ti -2.33 0.00 -0.01; Ti 0.00 2.33 0.01; Ti 0.00 -2.33 0.01; Ti 2.33 0.00 -0.01; Ti 0.00 0.00 2.35; Ti 0.00 0.00 -2.35; C 0.00 -2.14 2.15; C 0.00 2.15 2.15; C -2.14 0.00 -2.15; C 2.15 0.00 -2.15; N -2.15 -2.16 0.00; N -2.15 2.16 0.00; N 2.16 -2.16 0.00; N 2.16 2.16 0.00; N 0.00 -2.15 -2.16; N 0.00 2.15 -2.16; N -2.15 0.00 2.17; N 2.15 0.00 2.17"}}, "on the N site": {"solution energy, eV": {"against pure N": {"r²SCAN": 8.23, "PBEsol": 7.74, "RPBE": 6.94, "optB86b-vdW": 7.73}}, "agreement": "r²SCAN, PBEsol, RPBE and optB86b-vdW put it from 6.94 to 8.23 eV, a spread of 16% of r²SCAN's value.", "in r²SCAN": {"guest's nearest atoms' distances, Å": {"Ti": [2.35, 2.35, 2.36, 2.36, 2.36, 2.36], "C": [3.04, 3.04, 3.04, 3.04, 3.05, 3.05, 3.05, 3.05]}, "guest's Bader charge, e": -0.07, "guest's Bader volume, Å³": 13.3, "guest's moment, μB": 0.0, "relaxation volume, Å³": 13.4, "those distances in the perfect crystal, Å": {"Ti": [2.14, 2.14, 2.14, 2.14, 2.17, 2.17]}, "guest's distance from the site, Å": 0.0, "largest move of a host atom, Å": 0.23, "strain energy of the fixed cell, eV": 0.13, "atoms around the guest (x y z from it, Å)": "Ti 0.00 0.00 -2.35; Ti 0.00 0.00 2.35; Ti 0.00 2.36 -0.01; Ti 0.00 -2.36 -0.01; Ti -2.36 0.00 0.01; Ti 2.36 0.00 0.01; C -2.15 2.15 0.00; C 2.15 2.15 0.00; C -2.15 -2.15 0.00; C 2.15 -2.15 0.00; C 0.00 2.15 -2.16; C 0.00 -2.15 -2.16; C -2.15 0.00 2.16; C 2.15 0.00 2.16; N 0.00 2.16 2.18; N 0.00 -2.16 2.18; N -2.16 0.00 -2.17; N 2.16 0.00 -2.17"}}, "added, as an interstitial": {"solution energy, eV": {"r²SCAN": 7.52, "PBEsol": 7.53, "RPBE": 7.09, "optB86b-vdW": 7.3}, "agreement": "r²SCAN, PBEsol, RPBE and optB86b-vdW put it from 7.09 to 7.53 eV, a spread of 6% of r²SCAN's value.", "in r²SCAN": {"form": "The guest lies off the sites, 1.81 Å from the nearest.", "guest's nearest atoms' distances, Å": {"N": [1.82, 1.82], "C": [1.89, 1.89], "Ti": [2.24, 2.24, 2.3, 2.3]}, "guest's Bader charge, e": 2.37, "guest's Bader volume, Å³": 3.1, "guest's moment, μB": 0.0, "relaxation volume, Å³": 19.5, "atoms around the guest (x y z from it, Å)": "N -1.06 -1.02 -1.06; N 1.06 -1.02 1.06; C 1.07 1.13 -1.08; C -1.07 1.13 1.08; Ti 1.35 -1.20 -1.33; Ti -1.35 -1.20 1.33; Ti -1.26 1.44 -1.28; Ti 1.26 1.44 1.27; Ti -1.07 -3.16 -1.05; Ti 1.07 -3.16 1.05", "strain energy of the fixed cell, eV": 0.26}}}, "run_times": ["r²SCAN relaxation of the perfect supercell, in our DFT code (128 atoms): 63 s on 16 vCPUs (AMD EPYC).", "r²SCAN single points at the full cutoff, on the fine mesh with a search for lower electronic states, and on the coarse mesh, in our DFT code, 6 runs (128 to 129 atoms): 909 to 1,494 s each on 16 vCPUs (AMD EPYC, Intel Xeon).", "single points in PBEsol, RPBE, optB86b-vdW, in our DFT code, 5 runs (128 to 129 atoms): 143 to 655 s each on 8 vCPUs (AMD EPYC, Intel Xeon).", "relaxations of a reference crystal or molecule in each functional, in our DFT code, 10 runs (2 to 8 atoms): 4 to 119 s each on 8 vCPUs (AMD EPYC).", "a search for single sites' forms with the learned potential PET-OMat-S 1.0, which only proposes structures, 3 runs (128 atoms): 51 to 69 s each on 4 vCPUs (AMD EPYC).", "r²SCAN relaxations of one site, in our DFT code, 3 runs (128 atoms): 61 to 102 s each on 8 vCPUs (AMD EPYC).", "a search for forms and paths with the learned potential PET-OMat-S 1.0, which only proposes structures (129 atoms): 616 s on 8 vCPUs (AMD EPYC).", "a stretch of the search for the lowest path, which is many r²SCAN relaxations and elastic bands, in our DFT code, 2 runs (129 atoms): 1,584 to 3,438 s each on 16 vCPUs (Intel Xeon).", "r²SCAN single points at the full cutoff, on the fine mesh with a search for lower electronic states, and on the coarse mesh, in our DFT code (129 atoms): 740 s on 32 vCPUs (AMD EPYC).", "single points in HSE06, in our DFT code (129 atoms): 51 s on one H200."]}